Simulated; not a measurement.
{"formula": "Mn2Co4GaSi", "space_group": "R-3m", "property": "plasma frequency and Fermi velocity", "method": {"name": "r²SCAN", "program": "The DFT code and BoltzTraP2 26.3.1", "known_error": "In our tests on 28 metals, its plasma frequencies missed the measured ones by 13% in the median and were mostly too high, most of all in the magnets Fe and FeSn, at 1.7 and 2.6 times the measured."}, "notes": ["BoltzTraP2 interpolated the bands from 1794 irreducible k-points. The sums over the Fermi surface are at 300 K, without spin–orbit coupling. The plasma frequency is Drude's, unscreened. All electrons are taken to have one mean free path λ, which isn't calculated. Correlations that make electrons heavier are left out.", "These are the figures of the magnetic order that is given, and can change much with that order.", "The remaining notes are on the crystal's structure and ground state.", "r²SCAN can give a metal moments that are too large, or that the real one lacks, and can choose the wrong order."], "values": {"plasma_frequency_eV": 3.38, "rms_fermi_velocity_1e5_m_per_s": 3.49, "resistivity_times_mean_free_path_1e-16_ohm_m2": 16.6, "lowest_plasma_frequency_eV": 3.3, "highest_plasma_frequency_eV": 3.54, "resistivity_times_mean_free_path_along_best_axis_1e-16_ohm_m2": 15.4, "resistivity_times_mean_free_path_along_worst_axis_1e-16_ohm_m2": 17.2, "spin_polarisation_of_current_percent": 86}, "structure": {"cell": {"a": 3.977, "c": 19.493}, "sites": [["Mn", "6c", 0, 0, 0.2506], ["Co", "6c", 0, 0, 0.1276], ["Co", "6c", 0, 0, 0.3781], ["Ga", "3a", 0, 0, 0], ["Si", "3b", 0, 0, 0.5]], "relaxed_in": "r²SCAN", "starting_structure": "a guess, made by putting other elements into another crystal's structure, and relaxing or resizing it with learned potentials"}, "ground_state": {"method": "r²SCAN", "program": "dft", "energy_above_hull_meV_per_atom": 0, "magnetic_order": "ferromagnetic"}, "notes_on_the_results": {"notes": ["The plasma frequency is 3.30 eV in the ab plane and 3.54 along c, with a root mean square of 3.38.", "The resistivity times λ is 17.2 × 10⁻¹⁶ Ω m² in the ab plane and 15.4 along c, with a harmonic mean of 16.6.", "The mean plasma frequency is 3.26 eV for the majority spin and 0.91 eV for the minority spin, which add in squares. In these sums the two spins have 0.34 and 0.06 states per eV and atom, with root-mean-square velocities of 3.65 and 2.44 × 10⁵ m/s. With one relaxation time, the current's spin polarisation is 86%, in favour of the majority spin."]}, "run_times": {"this_property": ["r²SCAN single point with band energies, 11 runs (8 atoms, 1,323 k-points, spin-polarised): from 12 s to 25 s (both of those: bands at 448 k-points) on 16 vCPUs (AMD EPYC), summing to 3.5 min.", "BoltzTraP2, band interpolation and Boltzmann transport, 4 runs (8 atoms): from 12 s (10 bands, 98 irreducible k-points) to 35 s (11 bands, 1,794 irreducible k-points) on 4 vCPUs (AMD EPYC), summing to 72 s.", "Together these used 62 vCPU-minutes."]}}